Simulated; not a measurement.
{"material": "Pm-3m CoAl(110) on P2₁/c As₂Se₃(010)", "family": "metals on semiconductors and insulators", "design": {"substrate": "As2Se3", "film": "CoAl", "fit": 1}, "method": "One abrupt interface between two stoichiometric slabs in vacuum, at 0 K, with the film strained to the substrate. Indices are on the axes of each space group's standard setting. Each crystal was relaxed beforehand in r²SCAN+rVV10 in VASP. The learned potential PET-MAD ranked its faces and endings, and with D3 chose the arrangement, and but for magnetic metals and some other magnets set the film's thinning and inner displacements and each slab's far face, which DFT holds as they are. r²SCAN+rVV10 in our DFT code (PAW, 480 eV, dipole correction) relaxed up to 6 Å on each side of the interface, and the same atoms of each slab alone, for up to three pairs of endings. The values are those of the pair with the highest work of separation less the cost of its two cuts, which is the potential's less what the bare slabs gain in DFT. Band edges are those of the unstrained bulk crystals in HSE06, plus any spin–orbit shift from r²SCAN in VASP, lined up by the atoms' potentials in each slab's middle, and followed to the interface along any field there.", "check_against_measurements": {"summary": "The barriers were compared with published measurements on 249 pairs, whatever face was measured and with a pair's two barriers related by its measured gap, and were 0.45 eV off for electrons and 0.53 for holes (root mean square), with the largest misses on wide gaps. Their differences between two substrates under one metal beat predicting none, though for electrons only narrowly without the gaps of over 5 eV, but those between two metals on one substrate didn't: they were 0.44 eV off against 0.38, though 70% of those measured at 0.2 eV or more had the right sign. The works were compared with those of 62 pairs, mostly from liquid drops on ceramics or glass and then raised by 28% (the median by which the solid metals' calculated surface energies exceed their liquids' measured surface tensions), and were 0.76 J/m² too high on average, most of all on nitrides, SiC and diamond, and their differences were worse than predicting none (1.04 against 0.54 J/m²). The dipole is unchecked. Where two metals' barriers were calculated to differ by 0.65 eV or more, the measured difference was typically a third of that, so a ranking of metals is the calculation's, and may not hold in real contacts. The 25 electron barriers that were calculated at 0.6 eV or less, with 1.5 eV or more for holes, were 0.5 eV too low on average. About a fifth of the library was added after this comparison: most of its magnets, ordered alloys and semimetals, every crystal of over 24 atoms, and those with Pr, Nd or a noble gas. Eleven electron barriers with those metals, seven of them Cr's, were then 0.77 eV off, or 0.43 without Cr on BN, which was 2.2 eV too low. Three more were stopped unfinished.", "properties": {"electron barrier": {"bar": "missed, with an error in a change of substrate of 0.63 eV, against a bar of 0.40 and 1.31 for predicting no change", "least_change_taken_as_resolved": "0.65 eV"}, "hole barrier": {"bar": "missed, with an error in a change of substrate of 0.80 eV, against a bar of 0.40 and 1.71 for predicting no change", "least_change_taken_as_resolved": "0.8 eV"}}, "failed": {"a barrier's change between two metals on one substrate": "an error of 0.44 eV, against a bar of 0.40 and 0.38 for predicting no change", "work of separation": "an error in a change of 1.04 J/m², against a bar of 0.45 and 0.54 for predicting no change"}}, "known_limit": "Against measurements of liquid metals on crystals with a gap, this method's works of separation did worse than predicting no change. They are those of ideal, clean faces, and can be many times the measured ones, above all on diamond, SiC and nitrides.", "warnings": ["Nothing tests how far the two crystals would react in time, or whether this interface could be grown. Other faces, endings or oxygen contents can give very different values."], "caution": "Some of these results are doubtful; see the notes after them.", "substrate": {"formula": "As2Se3", "space_group": "P2_1/c", "lattice_lengths_A": [4.306, 9.982, 12.828], "face": "(010)", "cells_in_the_ending": 1, "outer_planes_before_relaxing": "Se₂, As₂Se at 1.0 Å, As₂Se at 2.2 Å, Se₂ at 3.0 Å", "on_the_relaxed_bare_face": "each element's outermost atom lies at a depth of 0.0 Å for Se and 0.8 Å for As", "hse06_gap_eV": 1.96, "r2scan_rvv10_gap_without_spin_orbit_coupling_eV": 1.47, "spin_orbit_coupling_included": true, "bare_ionisation_energy_eV": 5.66, "bare_electron_affinity_eV": 3.69}, "film": {"formula": "CoAl", "space_group": "Pm-3m", "lattice_lengths_A": [2.817, 2.817, 2.817], "face": "(110)", "cells_in_the_ending": 1, "outer_planes_before_relaxing": "CoAl, CoAl at 2.0 Å", "on_the_relaxed_bare_face": "each element's outermost atom lies at a depth of 0.0 Å for Al and 0.1 Å for Co", "note": "The lattice lengths are the unstrained crystal's, and the bare levels the strained film's.", "bare_work_function_eV": 4.99}, "fit": "9 cells of CoAl(110) on 2 of As₂Se₃(010), with [2-21] along [100], in 104.4 Å² and 208 atoms; the film is strained by +2.2% and +1.2% in the plane and −0.4% along its normal", "values": {"electron_barrier_eV": 1.5, "hole_barrier_eV": 0.46, "work_of_separation_J_per_m2": 1.6, "shortest_distance_across_A": 2.25, "interface_dipole_eV": -0.21}, "standard_errors": {}, "definitions": {"electron_barrier_eV": "The substrate's conduction edge less the Fermi level.", "hole_barrier_eV": "The Fermi level less the substrate's valence edge.", "work_of_separation_J_per_m2": "The energy to part the interface into two relaxed slabs, with the film still strained.", "shortest_distance_across_A": "The shortest distance between an atom of the substrate and one of the film.", "interface_dipole_eV": "How far joining raises the film's levels against the substrate's, from where a common vacuum level puts them."}, "search": ["the learned potential PET-MAD, with D3's dispersion, relaxed 32 placings, and has a work of separation of 1.70 J/m² for this one", "As₂Se₃ ends, before relaxing and in one cell of its face, in Se₂, As₂Se at 1.0 Å, As₂Se at 2.2 Å, Se₂ at 3.0 Å", "CoAl ends, before relaxing and in one cell of its face, in CoAl, CoAl at 2.0 Å"], "other_endings": [], "bonding": "shortest distance across 2.25 Å (Co–As, the film's atom first); contacts within 1.17 times their covalent radii and 0.7 Å of both atoms' shortest: Co–As 5.7 per nm² at 2.25–2.38 Å, Co–Se 5.7 per nm² at 2.28–2.41 Å, Al–Se 5.7 per nm² at 2.47–2.82 Å, Al–As 1.9 per nm² at 2.72–2.79 Å", "structure": {"cell_A": [[8.613, 0.0, 0.0], [-0.109, 12.122, 0.0], [0.0, 0.0, 50.4]], "symbols": "Se Se As As Se Se As As Se Se Se Se As As Se Se As As Se Se Se Se As As Se Se As As Se Se Se Se As As Se Se As As Se Se Se Se As As Se Se As As Se Se Se Se As As Se Se As As Se Se Se Se As As Se Se As As Se Se Se Se As As Se Se As As Se Se Se Se As As Se Se As As Se Se Se Se As As Se Se As As Se Se Co Al Co Al Co Al Co Al Co Al Co Al Co Al Co Al Co Al Co Al Co Al Co Al Co Al Co Al Co Al Co Al Co Al Co Al Co Al Co Al Co Al Co Al Co Al Co Al Co Al Co Al Co Al Co Al Co Al Co Al Co Al Co Al Co Al Co Al Co Al Co Al Co Al Co Al Co Al Co Al Co Al Co Al Co Al Co Al Co Al Co Al Co Al Co Al Co Al Co Al Co Al Co Al Co Al Co Al", "substrate_atoms": 100, "positions_from_the_learned_potential_A": [[2.31, 10.37, 7.36], [2.38, 4.96, 7.52], [3.85, 12.05, 8.21], [3.94, 3.3, 8.35], [0.33, 7.64, 8.41], [2.53, 1.57, 9.35], [1.75, 9.35, 9.45], [1.75, 6.02, 9.56], [0.17, 11.0, 10.27], [0.22, 4.33, 10.45], [4.12, 7.92, 12.35], [4.18, 1.18, 12.63], [2.62, 6.2, 13.19], [2.61, 2.86, 13.41], [1.81, 10.65, 13.46], [4.01, 4.59, 14.42], [0.4, 8.92, 14.47], [0.52, 0.13, 14.68], [1.97, 7.25, 15.25], [2.02, 1.86, 15.53], [2.17, 10.26, 17.34], [2.23, 4.88, 17.62], [3.68, 11.99, 18.18], [3.8, 3.2, 18.4], [0.18, 7.53, 18.45], [2.39, 1.47, 19.41], [1.59, 9.26, 19.46], [1.58, 5.93, 19.67], [0.02, 10.94, 20.24], [0.07, 4.2, 20.52], [4.12, 7.92, 22.33], [4.18, 1.18, 22.61], [2.62, 6.2, 23.18], [2.61, 2.86, 23.39], [1.81, 10.65, 23.44], [4.01, 4.59, 24.4], [0.4, 8.92, 24.45], [0.52, 0.13, 24.67], [1.97, 7.25, 25.23], [2.02, 1.86, 25.51], [0.02, 9.52, 27.62], [8.17, 4.34, 27.96], [1.41, 11.28, 27.41], [1.32, 2.8, 28.45], [5.78, 7.01, 29.88], [0.16, 0.78, 28.79], [0.13, 8.33, 31.14], [7.6, 5.86, 31.15], [6.17, 10.84, 30.97], [6.98, 2.8, 31.34], [6.62, 10.37, 7.36], [6.69, 4.96, 7.52], [8.16, 12.05, 8.21], [8.25, 3.3, 8.35], [4.64, 7.64, 8.41], [6.84, 1.57, 9.35], [6.05, 9.35, 9.45], [6.05, 6.02, 9.56], [4.48, 11.0, 10.27], [4.52, 4.33, 10.45], [8.43, 7.92, 12.35], [8.48, 1.18, 12.63], [6.92, 6.2, 13.19], [6.91, 2.86, 13.41], [6.11, 10.65, 13.46], [8.32, 4.59, 14.42], [4.71, 8.92, 14.47], [4.82, 0.13, 14.68], [6.28, 7.25, 15.25], [6.33, 1.86, 15.53], [6.48, 10.26, 17.34], [6.53, 4.88, 17.62], [7.99, 11.99, 18.18], [8.1, 3.2, 18.4], [4.49, 7.53, 18.45], [6.7, 1.47, 19.41], [5.9, 9.26, 19.46], [5.89, 5.93, 19.67], [4.33, 10.94, 20.24], [4.38, 4.2, 20.52], [8.43, 7.92, 22.33], [8.48, 1.18, 22.61], [6.92, 6.2, 23.18], [6.91, 2.86, 23.39], [6.11, 10.65, 23.44], [8.32, 4.59, 24.4], [4.71, 8.92, 24.45], [4.82, 0.13, 24.67], [6.28, 7.25, 25.23], [6.33, 1.86, 25.51], [3.4, 10.3, 28.5], [4.6, 4.58, 27.92], [4.96, 12.04, 29.03], [6.14, 3.06, 28.34], [2.09, 7.35, 29.91], [3.76, 1.38, 30.29], [4.58, 8.79, 30.99], [3.32, 5.53, 30.92], [1.35, 11.12, 31.33], [1.65, 3.69, 31.01], [4.41, 2.35, 42.89], [2.95, 4.37, 43.04], [2.49, 3.02, 40.97], [4.87, 3.69, 41.01], [4.41, 2.35, 39.02], [2.95, 4.37, 39.03], [2.48, 3.02, 37.06], [4.87, 3.69, 37.04], [4.39, 2.33, 35.05], [2.94, 4.35, 35.09], [2.49, 3.02, 33.13], [4.84, 3.7, 33.07], [5.34, 5.04, 42.89], [3.89, 7.06, 43.04], [3.42, 5.71, 40.97], [5.81, 6.39, 41.01], [5.34, 5.04, 39.02], [3.89, 7.06, 39.03], [3.42, 5.71, 37.06], [5.81, 6.39, 37.06], [5.34, 5.05, 35.09], [3.89, 7.06, 35.11], [3.44, 5.71, 33.17], [5.74, 6.43, 33.05], [0.57, 3.69, 42.89], [7.73, 5.72, 43.04], [7.26, 4.37, 40.97], [1.03, 5.04, 41.01], [0.57, 3.69, 39.02], [7.73, 5.71, 39.03], [7.25, 4.37, 37.06], [1.03, 5.04, 37.05], [0.54, 3.69, 35.06], [7.72, 5.72, 35.08], [7.19, 4.45, 33.06], [1.04, 5.06, 33.1], [6.27, 7.73, 42.89], [4.82, 9.76, 43.04], [4.35, 8.41, 40.97], [6.74, 9.08, 41.01], [6.27, 7.73, 39.02], [4.82, 9.76, 39.03], [4.36, 8.41, 37.06], [6.75, 9.08, 37.05], [6.28, 7.73, 35.1], [4.83, 9.78, 35.1], [4.37, 8.43, 33.18], [6.72, 9.08, 33.13], [1.5, 6.39, 42.89], [0.05, 8.41, 43.04], [8.19, 7.06, 40.97], [1.97, 7.73, 41.01], [1.5, 6.39, 39.02], [0.05, 8.41, 39.03], [8.19, 7.06, 37.06], [1.97, 7.74, 37.05], [1.5, 6.39, 35.09], [0.06, 8.41, 35.09], [8.2, 7.07, 33.09], [2.04, 7.7, 33.03], [7.21, 10.43, 42.89], [5.86, 0.33, 43.04], [5.29, 11.1, 40.97], [7.67, 11.78, 41.01], [7.21, 10.43, 39.02], [5.86, 0.33, 39.03], [5.29, 11.1, 37.06], [7.68, 11.78, 37.05], [7.23, 10.43, 35.08], [5.86, 0.32, 35.09], [5.29, 11.14, 33.13], [7.65, 11.8, 33.06], [2.43, 9.08, 42.89], [0.98, 11.1, 43.04], [0.51, 9.75, 40.97], [2.9, 10.43, 41.01], [2.43, 9.08, 39.02], [0.98, 11.1, 39.03], [0.52, 9.75, 37.06], [2.91, 10.44, 37.04], [2.44, 9.08, 35.07], [0.99, 11.08, 35.1], [0.51, 9.69, 33.06], [2.96, 10.42, 33.05], [8.25, 1.0, 42.89], [6.79, 3.02, 43.04], [6.33, 1.67, 40.97], [0.1, 2.35, 41.01], [8.25, 1.0, 39.02], [6.79, 3.02, 39.03], [6.32, 1.67, 37.06], [0.1, 2.35, 37.05], [8.25, 1.01, 35.1], [6.79, 3.04, 35.1], [6.32, 1.72, 33.23], [0.14, 2.31, 33.05], [3.37, 11.77, 42.89], [2.02, 1.67, 43.04], [1.56, 0.33, 40.97], [3.94, 1.0, 41.01], [3.37, 11.78, 39.02], [2.02, 1.67, 39.03], [1.56, 0.33, 37.06], [3.94, 1.0, 37.04], [3.38, 11.79, 35.04], [2.02, 1.68, 35.07], [1.48, 0.28, 33.21], [3.94, 1.0, 32.8]], "relaxed_positions_A": [[2.31, 10.37, 7.36], [2.38, 4.96, 7.52], [3.85, 12.05, 8.21], [3.94, 3.3, 8.35], [0.33, 7.64, 8.41], [2.53, 1.57, 9.35], [1.75, 9.35, 9.45], [1.75, 6.02, 9.56], [0.17, 11.0, 10.27], [0.22, 4.33, 10.45], [4.12, 7.92, 12.35], [4.18, 1.18, 12.63], [2.62, 6.2, 13.19], [2.61, 2.86, 13.41], [1.81, 10.65, 13.46], [4.01, 4.59, 14.42], [0.4, 8.92, 14.47], [0.52, 0.13, 14.68], [1.97, 7.25, 15.25], [2.02, 1.86, 15.53], [2.17, 10.26, 17.34], [2.23, 4.88, 17.62], [3.68, 11.99, 18.18], [3.8, 3.2, 18.4], [0.18, 7.53, 18.45], [2.39, 1.47, 19.41], [1.59, 9.26, 19.46], [1.58, 5.93, 19.67], [0.02, 10.94, 20.24], [0.07, 4.2, 20.52], [4.12, 7.92, 22.33], [4.18, 1.18, 22.61], [2.62, 6.2, 23.18], [2.61, 2.86, 23.39], [1.81, 10.65, 23.44], [4.01, 4.59, 24.4], [0.4, 8.92, 24.45], [0.52, 0.13, 24.67], [1.97, 7.25, 25.23], [2.02, 1.86, 25.51], [-0.02, 9.49, 27.73], [8.14, 4.37, 27.96], [1.35, 11.25, 27.41], [1.27, 2.83, 28.38], [5.8, 7.03, 29.9], [0.13, 0.81, 28.77], [0.08, 8.37, 31.16], [7.6, 5.81, 31.17], [6.17, 10.84, 30.97], [7.05, 2.77, 31.33], [6.62, 10.37, 7.36], [6.69, 4.96, 7.52], [8.16, 12.05, 8.21], [8.25, 3.3, 8.35], [4.64, 7.64, 8.41], [6.84, 1.57, 9.35], [6.05, 9.35, 9.45], [6.05, 6.02, 9.56], [4.48, 11.0, 10.27], [4.52, 4.33, 10.45], [8.43, 7.92, 12.35], [8.48, 1.18, 12.63], [6.92, 6.2, 13.19], [6.91, 2.86, 13.41], [6.11, 10.65, 13.46], [8.32, 4.59, 14.42], [4.71, 8.92, 14.47], [4.82, 0.13, 14.68], [6.28, 7.25, 15.25], [6.33, 1.86, 15.53], [6.48, 10.26, 17.34], [6.53, 4.88, 17.62], [7.99, 11.99, 18.18], [8.1, 3.2, 18.4], [4.49, 7.53, 18.45], [6.7, 1.47, 19.41], [5.9, 9.26, 19.46], [5.89, 5.93, 19.67], [4.33, 10.94, 20.24], [4.38, 4.2, 20.52], [8.43, 7.92, 22.33], [8.48, 1.18, 22.61], [6.92, 6.2, 23.18], [6.91, 2.86, 23.39], [6.11, 10.65, 23.44], [8.32, 4.59, 24.4], [4.71, 8.92, 24.45], [4.82, 0.13, 24.67], [6.28, 7.25, 25.23], [6.33, 1.86, 25.51], [3.42, 10.31, 28.51], [4.53, 4.68, 27.9], [4.98, 12.05, 28.99], [6.04, 3.14, 28.33], [2.09, 7.36, 29.91], [3.82, 1.42, 30.27], [4.5, 8.78, 30.97], [3.32, 5.54, 30.92], [1.34, 11.13, 31.32], [1.67, 3.68, 31.01], [4.41, 2.34, 42.91], [2.96, 4.36, 43.05], [2.49, 3.01, 40.99], [4.88, 3.69, 41.03], [4.41, 2.34, 39.04], [2.96, 4.36, 39.05], [2.48, 3.01, 37.06], [4.87, 3.68, 37.05], [4.39, 2.32, 35.06], [2.95, 4.34, 35.09], [2.49, 3.01, 33.13], [4.84, 3.69, 33.08], [5.34, 5.03, 42.91], [3.89, 7.05, 43.05], [3.42, 5.71, 40.99], [5.81, 6.38, 41.03], [5.35, 5.03, 39.04], [3.89, 7.05, 39.05], [3.42, 5.7, 37.07], [5.81, 6.38, 37.07], [5.33, 5.05, 35.09], [3.89, 7.06, 35.1], [3.44, 5.68, 33.17], [5.74, 6.44, 33.05], [0.57, 3.68, 42.91], [7.73, 5.71, 43.05], [7.26, 4.36, 40.99], [1.04, 5.03, 41.03], [0.57, 3.69, 39.04], [7.73, 5.71, 39.05], [7.26, 4.36, 37.07], [1.03, 5.03, 37.06], [0.55, 3.69, 35.07], [7.72, 5.71, 35.08], [7.17, 4.43, 33.06], [1.04, 5.05, 33.09], [6.28, 7.73, 42.91], [4.82, 9.75, 43.05], [4.36, 8.4, 40.99], [6.74, 9.07, 41.03], [6.28, 7.73, 39.04], [4.82, 9.75, 39.05], [4.36, 8.4, 37.07], [6.75, 9.08, 37.06], [6.29, 7.73, 35.1], [4.83, 9.77, 35.09], [4.35, 8.44, 33.19], [6.69, 9.08, 33.11], [1.5, 6.38, 42.91], [0.05, 8.4, 43.05], [8.2, 7.05, 40.99], [1.97, 7.73, 41.03], [1.51, 6.38, 39.04], [0.05, 8.4, 39.05], [8.2, 7.05, 37.07], [1.97, 7.73, 37.06], [1.5, 6.38, 35.09], [0.06, 8.39, 35.08], [8.2, 7.06, 33.08], [2.04, 7.68, 33.02], [7.21, 10.42, 42.91], [5.87, 0.32, 43.05], [5.29, 11.09, 40.99], [7.68, 11.77, 41.03], [7.21, 10.42, 39.04], [5.87, 0.32, 39.05], [5.3, 11.1, 37.07], [7.68, 11.77, 37.06], [7.23, 10.42, 35.08], [5.86, 0.32, 35.09], [5.28, 11.15, 33.14], [7.65, 11.79, 33.05], [2.44, 9.07, 42.91], [0.98, 11.1, 43.05], [0.52, 9.75, 40.99], [2.9, 10.42, 41.03], [2.44, 9.07, 39.04], [0.98, 11.09, 39.05], [0.52, 9.74, 37.07], [2.91, 10.43, 37.05], [2.45, 9.07, 35.08], [0.99, 11.07, 35.1], [0.49, 9.69, 33.06], [2.96, 10.42, 33.05], [8.25, 0.99, 42.91], [6.8, 3.01, 43.05], [6.33, 1.66, 40.99], [0.1, 2.34, 41.03], [8.25, 0.99, 39.04], [6.8, 3.01, 39.05], [6.33, 1.67, 37.07], [0.1, 2.34, 37.06], [8.24, 0.99, 35.11], [6.79, 3.04, 35.1], [6.31, 1.73, 33.22], [0.14, 2.3, 33.08], [3.37, 11.77, 42.91], [2.03, 1.67, 43.05], [1.56, 0.32, 40.99], [3.94, 0.99, 41.03], [3.37, 11.77, 39.04], [2.03, 1.67, 39.05], [1.56, 0.32, 37.07], [3.94, 0.99, 37.05], [3.38, 11.78, 35.05], [2.03, 1.66, 35.08], [1.47, 0.28, 33.22], [3.92, 0.99, 32.8]], "largest_force_eV_per_A": 0.026}, "notes_on_the_results": {"warnings": ["The joined cell has rearranged, moving an atom of Se in As₂Se₃ by 3.4 Å, and another search could end elsewhere.", "The crystals have begun to react or mix, and the values include that. These atoms have lost at least half of their shortest bonds to their own crystal, and are bonded to the other: 2 Se of As₂Se₃ (from As to Co) and 1 Se of As₂Se₃ (from As to Al)."]}, "run_times": ["structure search with the learned potential PET-MAD and D3 (208 atoms): 723 s on 16 vCPUs (AMD EPYC).", "r²SCAN+rVV10 potentials and edges of a bulk crystal in our DFT code (20 atoms): 7 s on 16 vCPUs (AMD EPYC).", "HSE06 band edges of a bulk crystal in our DFT code (20 atoms): 35 s on 16 vCPUs (AMD EPYC).", "r²SCAN+rVV10 relaxation of a slab in our DFT code, 3 runs (100 to 208 atoms): 53 to 850 s each on 16 vCPUs (AMD EPYC, Intel Xeon).", "r²SCAN+rVV10 single point of a slab in our DFT code (208 atoms): 571 s on 60 vCPUs (Intel Xeon).", "r²SCAN+rVV10 single point of a slab in our DFT code, 2 runs (100 to 108 atoms): 147 to 362 s each on 16 vCPUs (Intel Xeon)."]}